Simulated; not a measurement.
{"formula": "Sn3O4", "space_group": "P4_2/mbc", "property": "lattice thermal conductivity", "of": {"temperature_K": 300}, "method": {"name": "the phonons' Boltzmann equation with three-phonon, four-phonon and isotope scattering, and wave-like tunnelling between branches, on forces from r²SCAN", "program": "The DFT code, phono3py 4.13 and FourPhonon 1.3, with our own scripts for the force constants", "known_error": "In our test of r²SCAN near 300 K on 44 crystals that are bonded in three dimensions, it lay typically 13% above single crystals' measured values and 50% above polycrystals', and one in ten was off by a factor of 2."}, "notes": ["The conductivity is a mean over directions, for the perfect lattice as it is at 0 K, whether or not that survives to this temperature.", "The force constants were fitted to the forces in 50 randomly displaced supercells, with Born charges found by perturbation theory with r²SCAN.", "The strongest bonds set the cubic forces' share, which says little of a loosely held atom.", "The carriers' medians are weighted by the heat that each mode carries, and that of the free path needn't be the product of the other two. These medians follow whichever modes still carry the heat, so more scattering can raise them.", "Branches are counted from the lowest at each wavevector.", "The phonons' mesh has 225 wavevectors, and a listed mode's share of the heat is that of all its equivalent wavevectors together. The modes nearest Γ also stand for the longer waves that the mesh misses, so their shares, and those of the lowest frequencies, depend on the mesh.", "Tunnelling between branches is in the conductivity, and is left out of the shares of the heat and of the medians.", "The grains' walls are taken to scatter every phonon. The values by axis within one grain have the bulk crystal's tunnelling.", "An element's sites are numbered in the order in which the structure lists them.", "Wavevectors q are in the reciprocal axes of the conventional cell.", "The values leave out spin–orbit coupling.", "The remaining notes are on the crystal's structure and ground state.", "The gap in r²SCAN is typically 20 to 30% too narrow, by our tests."], "structure": {"cell": {"a": 8.678, "c": 6.222}, "sites": [["Sn", "4d", 0, 0.5, 0.25], ["Sn", "8h", 0.1482, 0.1657, 0], ["O", "8g", 0.3314, 0.8314, 0.25], ["O", "8h", 0.1002, 0.6246, 0]], "relaxed_in": "r²SCAN", "starting_structure": "a guess, made by putting other elements into another crystal's structure, and relaxing or resizing it with learned potentials"}, "values": {"conductivity_W_per_m_K": 7.1, "conductivity_by_axis_W_per_m_K": {"a": 5.3, "b": 5.3, "c": 11}, "isotopically_pure_conductivity_W_per_m_K": 7.3, "conductivity_in_100_nm_grains_W_per_m_K": 3.8, "conductivity_by_axis_within_one_100_nm_grain_W_per_m_K": {"a": 2.8, "b": 2.8, "c": 6.0}, "frequency_below_which_heat_is_carried_in_100_nm_grains_cm-1": {"50%": 50, "90%": 233}, "percent_of_heat_by_the_lowest_three_branches_in_100_nm_grains": 50, "lattice_thermal_diffusivity_mm2_per_s": 3.5, "isochoric_heat_capacity_MJ_per_m3_K": 2.02, "heat_carriers": {"median_free_path_nm": 90, "median_speed_km_per_s": 2.2, "median_lifetime_ps": 32, "percent_of_heat_capacity_that_carries_half_the_heat": 0.71}, "frequency_below_which_heat_is_carried_cm-1": {"50%": 36, "90%": 165}, "percent_of_heat_by_frequency_cm-1": {"0 to 25": 22, "25 to 50": 49, "50 to 75": 10, "75 to 100": 3, "100 to 125": 2, "125 to 150": 4, "150 to 175": 1, "175 to 200": 3, "200 to 225": 1, "225 to 250": 1, "over 250": 5}, "percent_of_heat_by_branch": {"1": 26, "2": 23, "3": 23, "4": 3, "5": 1, "6": 1, "7 to 84": 23}, "modes_that_carry_the_most_heat": [{"branch": 3, "at": "q = (1/5, 0, 1/9)", "equivalent_wavevectors": 8, "frequency_cm-1": 37, "speed_km_per_s": 3.8, "lifetime_ps": 57, "percent_of_heat": 6.1}, {"branch": 3, "at": "q = (0, 0, 1/9)", "equivalent_wavevectors": 2, "frequency_cm-1": 30, "speed_km_per_s": 4.7, "lifetime_ps": 160, "percent_of_heat": 6.0}, {"branch": 1, "at": "q = (1/5, 0, 1/9)", "equivalent_wavevectors": 8, "frequency_cm-1": 23, "speed_km_per_s": 2.2, "lifetime_ps": 120, "percent_of_heat": 4.5}, {"branch": 3, "at": "q = (1/5, 0, 0)", "equivalent_wavevectors": 4, "frequency_cm-1": 26, "speed_km_per_s": 3.3, "lifetime_ps": 82, "percent_of_heat": 4.3}, {"branch": 2, "at": "q = (1/5, 1/5, 1/9)", "equivalent_wavevectors": 8, "frequency_cm-1": 32, "speed_km_per_s": 2.7, "lifetime_ps": 71, "percent_of_heat": 3.4}, {"branch": 2, "at": "q = (1/5, 0, 0)", "equivalent_wavevectors": 4, "frequency_cm-1": 21, "speed_km_per_s": 2.6, "lifetime_ps": 110, "percent_of_heat": 3.4}, {"branch": 2, "at": "q = (1/5, 0, 1/9)", "equivalent_wavevectors": 8, "frequency_cm-1": 23, "speed_km_per_s": 2.4, "lifetime_ps": 80, "percent_of_heat": 3.2}, {"branch": 1, "at": "q = (1/5, 0, 0)", "equivalent_wavevectors": 4, "frequency_cm-1": 16, "speed_km_per_s": 2.0, "lifetime_ps": 160, "percent_of_heat": 2.9}], "heat_capacity_weighted_anharmonic_linewidth_percent_of_frequency": 1.7, "cubic_forces_at_classical_thermal_displacements_percent_of_harmonic": 17, "four_phonon_percent_of_heat_carrying_phonons_scattering": 6, "tunnelling_percent_of_conductivity": 4}, "ground_state": {"method": "r²SCAN", "program": "dft", "energy_above_hull_meV_per_atom": 38, "magnetic_order": "none"}, "notes_on_the_results": {"notes": ["The conductivity would be 7% higher without four-phonon scattering, and 1% lower in the relaxation-time approximation.", "Our own correction for the longest sound waves, which phono3py's mesh samples poorly, gives 15% of the conductivity.", "Tunnelling isn't calculated again for the mean values without four-phonon scattering, with one isotope of each element and in grains, but is held at 0.31 W/(m K).", "By the fitted force constants, the lowest optical mode at Γ is 53 cm⁻¹, moving the atoms mostly along c, with 90% of its kinetic energy on Sn (83% on Sn2); and the lowest mode of the waves that double the cell, at M, is 18 cm⁻¹, moving the atoms mostly perpendicular to c, with 86% of its kinetic energy on Sn (50% on Sn2 and 36% on Sn1) and 14% on O. Under 40 cm⁻¹ the fit can be off by tens of cm⁻¹, and can hide a weak instability.", "A separate calculation of its harmonic spectrum, by frozen waves, found no imaginary mode at its own wavevectors."]}, "run_times": {"this_property": ["Drawing of randomly displaced supercells: 2 s on 4 vCPUs (Intel Xeon).", "r²SCAN single point, 54 runs: from 18 s (84 atoms, 6 k-points) to 79 s (140 atoms, 9 k-points) on 16 vCPUs (AMD EPYC), summing to 29 min.", "r²SCAN DFPT permittivity and Born charges with their ground state (28 atoms, 45 k-points, further k-points of its own for the field's response): 41 s on 16 vCPUs (AMD EPYC).", "phono3py and FourPhonon, phonon Boltzmann transport with three-phonon scattering and randomly sampled four-phonon processes, after a fit of force constants to given forces (28 atoms, 225 three-phonon q-points): 4.6 min on 16 vCPUs (Intel Xeon).", "Together these used 9.1 vCPU-hours."]}}